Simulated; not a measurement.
{"material": "P4/nmm AgLaOS(001) on F-43m InAs(100)", "family": "junctions of semiconductors and insulators", "design": {"substrate": "InAs", "film": "AgLaOS", "fit": 1}, "method": "One abrupt interface between two stoichiometric slabs in vacuum, at 0 K, with the film strained to the substrate. Indices are on the axes of each space group's standard setting. Each crystal was relaxed beforehand in r²SCAN+rVV10 in VASP. The learned potential PET-MAD ranked its faces and endings, and with D3 chose the arrangement, and but for magnetic metals and some other magnets set the film's thinning and inner displacements and each slab's far face, which DFT holds as they are. r²SCAN+rVV10 in our DFT code (PAW, 480 eV, dipole correction) relaxed up to 6 Å on each side of the interface, and the same atoms of each slab alone, for up to three pairs of endings. The values are those of the pair with the highest work of separation less the cost of its two cuts, which is the potential's less what the bare slabs gain in DFT. Band edges are those of the unstrained bulk crystals in HSE06, plus any spin–orbit shift from r²SCAN in VASP, lined up by the atoms' potentials in each slab's middle, and followed to the interface along any field there.", "check_against_measurements": {"summary": "The valence offsets were compared with published measurements on 103 pairs, whatever face was measured, and the conduction offsets on 40, many of them derived from measured gaps. They were 0.91 and 0.93 eV off (root mean square). Half of the valence offsets were within 0.38 eV, but 19 missed by over 1 eV, and the worst by 3.9 eV. Sorted afterwards, those with a face that is said to be made neutral by a partly filled plane, or with a warning of a field, did no better than predicting no change, and those with a gap of over 6 eV were about 1.2 eV off. The work and the dipole are unchecked. About a fifth of the library was added after this comparison: most of its magnets, ordered alloys and semimetals, every crystal of over 24 atoms, and those with Pr, Nd or a noble gas.", "properties": {"valence offset": {"bar": "missed, with a mean error in a change of 0.92 eV, against a bar of 0.35 and 1.76 for predicting no change", "least_change_taken_as_resolved": "0.95 eV"}, "conduction offset": {"bar": "missed, with a mean error in a change of 0.70 eV, against a bar of 0.35 and 1.42 for predicting no change", "least_change_taken_as_resolved": "0.95 eV"}}}, "known_limit": "Our DFT code often warns that a k-mesh, which is shifted off Γ, lacks the crystal's symmetry. For 107 bulk crystals with that warning, the HSE06 gaps were within 0.1 eV of VASP's. Its effect on the slabs is untested.", "warnings": ["Nothing tests how far the two crystals would react in time, or whether this interface could be grown. Other faces, endings or oxygen contents can give very different values."], "caution": "Some of these results are doubtful; see the notes after them.", "substrate": {"formula": "InAs", "space_group": "F-43m", "lattice_lengths_A": [6.088, 6.088, 6.088], "face": "(100)", "cells_in_the_ending": 2, "outer_planes_before_relaxing": "In, As₂ at 1.5 Å", "on_the_relaxed_bare_face": "each element's outermost atom lies at a depth of 0.0 Å for In and 0.2 Å for As", "hse06_gap_eV": 0.29, "r2scan_rvv10_gap_without_spin_orbit_coupling_eV": 0.12, "spin_orbit_coupling_included": true, "bare_ionisation_energy_eV": 4.79, "bare_electron_affinity_eV": 4.5}, "film": {"formula": "AgLaOS", "space_group": "P4/nmm", "lattice_lengths_A": [4.052, 4.052, 9.009], "face": "(001)", "cells_in_the_ending": 1, "outer_planes_before_relaxing": "Ag, S at 1.7 Å (the cut goes through a plane of Ag₂, and leaves it partly filled, with Ag)", "on_the_relaxed_bare_face": "each element's outermost atom lies at a depth of 0.0 Å for S, 1.3 Å for Ag, 4.5 Å for La and 5.9 Å for O", "note": "The lattice lengths are the unstrained crystal's, and the bare levels the strained film's.", "hse06_gap_eV": 2.39, "r2scan_rvv10_gap_without_spin_orbit_coupling_eV": 1.77, "spin_orbit_coupling_included": true, "bare_ionisation_energy_eV": 5.67, "bare_electron_affinity_eV": 3.28}, "fit": "5 cells of AgLaOS(001) on 4 of InAs(100), with [2-10] along [01-1], in 74.1 Å² and 144 atoms; the film is strained by −5.0% and −5.0% in the plane and +5.7% along its normal", "values": {"valence_offset_eV": -0.44, "conduction_offset_eV": 1.66, "work_of_separation_J_per_m2": 1.22, "shortest_distance_across_A": 2.47, "interface_dipole_eV": 0.44, "alignment": "straddling (type I), with the lower conduction edge in InAs and the higher valence edge in InAs"}, "standard_errors": {}, "definitions": {"valence_offset_eV": "The film's valence edge less the substrate's.", "conduction_offset_eV": "The film's conduction edge less the substrate's.", "work_of_separation_J_per_m2": "The energy to part the interface into two relaxed slabs, with the film still strained.", "shortest_distance_across_A": "The shortest distance between an atom of the substrate and one of the film.", "interface_dipole_eV": "How far joining raises the film's levels against the substrate's, from where a common vacuum level puts them."}, "search": ["the learned potential PET-MAD, with D3's dispersion, relaxed 32 placings of 2 pairs of endings, and has a work of separation of 1.28 J/m² for this one", "InAs(100) is made neutral by a partly filled outer plane, and ends, before relaxing and in 2 cells of its face, in In, As₂ at 1.5 Å", "AgLaOS ends, before relaxing and in one cell of its face, in Ag, S at 1.7 Å (the cut goes through a plane of Ag₂, and leaves it partly filled, with Ag)"], "other_endings": ["in the same DFT with InAs ending in As, In₂ at 1.5 Å, which ranks 0.37 J/m² behind: valence offset −0.11 eV, conduction offset +2.00 eV, dipole +0.57 eV and work of separation 0.98 J/m², with a bare ionisation energy of 4.99 eV for InAs and S–As nearest across (its joined cell's furthest atom, of Ag, moved 1.85 Å; less sure, for a field in a slab, charge in r²SCAN's own bands, a rearranged joined cell, a rearranged bare slab and the start of a reaction or of mixing)"], "bonding": "shortest distance across 2.47 Å (S–In, the film's atom first); contacts within 1.17 times their covalent radii and 0.7 Å of both atoms' shortest: S–In 2.7 per nm² at 2.47–2.49 Å, Ag–As 10.8 per nm² at 2.59–3.01 Å, Ag–In 4.0 per nm² at 2.99–3.10 Å", "structure": {"cell_A": [[0.0, 8.609, 0.0], [-8.609, 0.0, 0.0], [0.0, 0.0, 56.0]], "symbols": "In As As In In As As In In As As In In As As In In As As In In As As In In As As In In As As In In As As In In As As In In As As In In As As In In As As In In As As In In As As In In As As In Ag S La O O La S Ag Ag S La O O La S Ag Ag S La O O La S Ag Ag S La O O La S Ag Ag S La O O La S Ag Ag S La O O La S Ag Ag S La O O La S Ag Ag S La O O La S Ag Ag S La O O La S Ag Ag S La O O La S Ag", "substrate_atoms": 64, "positions_from_the_learned_potential_A": [[-4.3, 4.3, 7.1], [-6.79, 4.31, 7.22], [-1.81, 4.31, 7.22], [-2.15, 6.46, 8.82], [-2.15, 2.15, 8.82], [-0.0, 2.15, 10.36], [-8.61, 6.46, 10.36], [-4.3, 4.3, 11.87], [-0.0, 4.3, 11.87], [-6.46, 4.3, 13.39], [-2.15, 4.3, 13.39], [-6.46, 2.15, 14.91], [-2.15, 2.15, 14.91], [-0.0, 2.15, 16.43], [0.0, 6.46, 16.43], [-4.3, 4.3, 17.96], [0.0, 4.3, 17.96], [-6.46, 4.3, 19.48], [-2.15, 4.3, 19.48], [-6.46, 2.15, 21.0], [-6.46, 6.46, 21.0], [0.0, 2.15, 22.52], [0.0, 6.46, 22.52], [-4.3, 4.3, 24.04], [0.0, 4.3, 24.04], [-6.47, 4.32, 25.59], [-2.15, 4.32, 25.56], [-2.21, 6.45, 27.09], [-2.09, 2.17, 27.04], [-0.0, 2.06, 28.71], [-0.03, 6.75, 28.63], [-8.6, 4.45, 29.78], [-8.6, 8.61, 7.1], [-2.49, 0.0, 7.22], [-6.11, 0.0, 7.22], [-6.46, 2.16, 8.82], [-6.46, 6.46, 8.82], [-4.3, 6.45, 10.36], [-4.3, 2.16, 10.36], [-0.0, 8.61, 11.87], [-4.3, 8.61, 11.87], [-2.15, 0.0, 13.39], [-6.46, 8.61, 13.39], [-2.15, 6.46, 14.91], [-6.46, 6.46, 14.91], [-4.3, 6.46, 16.43], [-4.3, 2.15, 16.43], [0.0, 0.0, 17.96], [-4.3, 0.0, 17.96], [-2.15, 0.0, 19.48], [-6.46, 0.0, 19.48], [-2.15, 6.46, 21.0], [-2.15, 2.15, 21.0], [-4.3, 6.46, 22.52], [-4.3, 2.15, 22.52], [0.0, 0.0, 24.04], [-4.3, 0.0, 24.04], [-2.15, 8.6, 25.58], [-6.45, 0.01, 25.57], [-6.47, 2.15, 27.07], [-6.48, 6.49, 27.08], [-4.35, 6.13, 28.59], [-4.26, 2.16, 28.68], [-4.07, 8.37, 29.84], [-0.13, 2.61, 48.9], [-7.03, 3.5, 47.5], [-7.9, 0.92, 45.85], [-0.15, 2.64, 44.55], [-6.17, 1.78, 44.54], [-7.04, 3.5, 43.22], [-7.9, 0.92, 41.62], [-0.15, 2.64, 39.78], [-6.17, 1.78, 39.78], [-7.03, 3.5, 37.94], [-7.9, 0.92, 36.34], [-0.15, 2.64, 35.05], [-6.17, 1.77, 35.07], [-7.03, 3.49, 33.72], [-7.86, 0.91, 32.2], [-6.26, 1.78, 30.47], [-5.29, 4.33, 48.9], [-3.59, 5.23, 47.5], [-4.45, 2.64, 45.85], [-5.31, 4.36, 44.55], [-2.73, 3.5, 44.54], [-3.59, 5.22, 43.22], [-4.45, 2.64, 41.62], [-5.31, 4.36, 39.78], [-2.73, 3.5, 39.78], [-3.59, 5.22, 37.94], [-4.45, 2.64, 36.34], [-5.31, 4.37, 35.06], [-2.72, 3.51, 35.03], [-3.61, 5.22, 33.7], [-4.48, 2.65, 32.28], [-2.6, 3.1, 30.5], [-7.02, 7.77, 48.9], [-5.31, 0.06, 47.5], [-6.17, 6.08, 45.85], [-7.04, 7.8, 44.55], [-4.45, 6.94, 44.54], [-5.31, 0.05, 43.22], [-6.17, 6.08, 41.62], [-7.03, 7.81, 39.78], [-4.45, 6.95, 39.78], [-5.31, 0.06, 37.94], [-6.17, 6.08, 36.34], [-7.04, 7.79, 35.05], [-4.44, 6.94, 35.03], [-5.32, 0.06, 33.72], [-6.18, 5.98, 32.13], [-5.13, 4.43, 30.37], [-3.57, 0.89, 48.9], [-1.87, 1.78, 47.5], [-2.73, 7.8, 45.85], [-3.59, 0.92, 44.55], [-1.01, 0.05, 44.54], [-1.87, 1.78, 43.22], [-2.73, 7.8, 41.62], [-3.59, 0.92, 39.78], [-1.0, 0.06, 39.78], [-1.87, 1.78, 37.94], [-2.73, 7.8, 36.34], [-3.58, 0.91, 35.05], [-1.01, 0.04, 35.02], [-1.87, 1.78, 33.72], [-2.77, 7.95, 31.94], [-1.02, 0.22, 30.29], [-1.85, 6.05, 48.9], [-0.15, 6.95, 47.5], [-1.01, 4.36, 45.85], [-1.87, 6.08, 44.55], [-7.9, 5.22, 44.54], [-0.15, 6.94, 43.22], [-1.01, 4.36, 41.62], [-1.87, 6.09, 39.78], [-7.89, 5.23, 39.78], [-0.15, 6.94, 37.94], [-1.01, 4.36, 36.34], [-1.87, 6.09, 34.99], [-7.91, 5.22, 35.03], [-0.13, 6.94, 33.7], [-1.01, 4.33, 32.03], [-7.01, 7.64, 30.51]], "relaxed_positions_A": [[-4.3, 4.3, 7.1], [-6.79, 4.31, 7.22], [-1.81, 4.31, 7.22], [-2.15, 6.46, 8.82], [-2.15, 2.15, 8.82], [-0.0, 2.15, 10.36], [-8.61, 6.46, 10.36], [-4.3, 4.3, 11.87], [0.0, 4.3, 11.87], [-6.46, 4.3, 13.39], [-2.15, 4.3, 13.39], [-6.46, 2.15, 14.91], [-2.15, 2.15, 14.91], [0.0, 2.15, 16.43], [0.0, 6.46, 16.43], [-4.3, 4.3, 17.96], [0.0, 4.3, 17.96], [-6.46, 4.3, 19.48], [-2.15, 4.3, 19.48], [-6.46, 2.15, 21.0], [-6.46, 6.46, 21.0], [0.0, 2.15, 22.52], [0.0, 6.46, 22.52], [-4.3, 4.3, 24.04], [0.0, 4.3, 24.04], [-6.47, 4.29, 25.59], [-2.15, 4.34, 25.55], [-2.19, 6.47, 27.11], [-2.12, 2.18, 27.04], [-0.04, 2.04, 28.72], [-0.0, 6.77, 28.64], [-8.65, 4.45, 29.78], [-8.6, 8.61, 7.1], [-2.49, 0.0, 7.22], [-6.11, 0.0, 7.22], [-6.46, 2.16, 8.82], [-6.46, 6.46, 8.82], [-4.3, 6.45, 10.36], [-4.3, 2.16, 10.36], [0.0, 8.61, 11.87], [-4.3, 8.61, 11.87], [-2.15, 0.0, 13.39], [-6.46, 8.61, 13.39], [-2.15, 6.46, 14.91], [-6.46, 6.46, 14.91], [-4.3, 6.46, 16.43], [-4.3, 2.15, 16.43], [0.0, 0.0, 17.96], [-4.3, 0.0, 17.96], [-2.15, 0.0, 19.48], [-6.46, 0.0, 19.48], [-2.15, 6.46, 21.0], [-2.15, 2.15, 21.0], [-4.3, 6.46, 22.52], [-4.3, 2.15, 22.52], [0.0, 0.0, 24.04], [-4.3, 0.0, 24.04], [-2.15, 8.61, 25.56], [-6.45, -0.02, 25.56], [-6.48, 2.11, 27.09], [-6.45, 6.46, 27.11], [-4.32, 6.15, 28.64], [-4.28, 2.24, 28.71], [-3.98, 8.43, 29.82], [-0.12, 2.6, 48.98], [-7.02, 3.49, 47.58], [-7.89, 0.91, 45.93], [-0.14, 2.63, 44.63], [-6.16, 1.77, 44.62], [-7.03, 3.49, 43.3], [-7.89, 0.91, 41.7], [-0.14, 2.63, 39.86], [-6.16, 1.77, 39.86], [-7.03, 3.49, 38.02], [-7.89, 0.91, 36.42], [-0.14, 2.63, 35.11], [-6.16, 1.76, 35.13], [-7.02, 3.49, 33.8], [-7.84, 0.9, 32.22], [-6.25, 1.81, 30.52], [-5.29, 4.32, 48.98], [-3.58, 5.22, 47.58], [-4.44, 2.63, 45.93], [-5.3, 4.35, 44.63], [-2.72, 3.49, 44.62], [-3.58, 5.21, 43.3], [-4.44, 2.63, 41.7], [-5.3, 4.35, 39.86], [-2.72, 3.49, 39.86], [-3.58, 5.21, 38.02], [-4.44, 2.63, 36.42], [-5.3, 4.36, 35.13], [-2.72, 3.5, 35.1], [-3.6, 5.21, 33.78], [-4.47, 2.63, 32.31], [-2.64, 3.2, 30.58], [-7.01, 7.76, 48.98], [-5.3, 0.05, 47.58], [-6.16, 6.07, 45.93], [-7.03, 7.79, 44.63], [-4.44, 6.93, 44.62], [-5.3, 0.05, 43.3], [-6.16, 6.07, 41.7], [-7.02, 7.8, 39.86], [-4.44, 6.94, 39.86], [-5.3, 0.05, 38.02], [-6.16, 6.07, 36.42], [-7.03, 7.78, 35.11], [-4.44, 6.93, 35.09], [-5.31, 0.05, 33.8], [-6.19, 5.98, 32.16], [-5.19, 4.47, 30.42], [-3.56, 0.88, 48.98], [-1.86, 1.77, 47.58], [-2.72, 7.8, 45.93], [-3.58, 0.91, 44.63], [-1.0, 0.04, 44.62], [-1.86, 1.77, 43.3], [-2.72, 7.79, 41.7], [-3.58, 0.91, 39.86], [-1.0, 0.05, 39.86], [-1.86, 1.77, 38.02], [-2.72, 7.79, 36.42], [-3.57, 0.9, 35.12], [-1.0, 0.04, 35.08], [-1.87, 1.77, 33.8], [-2.77, 7.94, 31.94], [-1.03, 0.27, 30.37], [-1.84, 6.04, 48.98], [-0.14, 6.94, 47.58], [-1.0, 4.35, 45.93], [-1.86, 6.07, 44.63], [-7.89, 5.21, 44.62], [-0.14, 6.93, 43.3], [-1.0, 4.35, 41.7], [-1.86, 6.08, 39.86], [-7.88, 5.22, 39.86], [-0.14, 6.93, 38.02], [-1.0, 4.35, 36.42], [-1.86, 6.08, 35.06], [-7.9, 5.21, 35.1], [-0.12, 6.93, 33.78], [-0.98, 4.34, 32.06], [-7.04, 7.66, 30.56]], "largest_force_eV_per_A": 0.074}, "notes_on_the_results": {"warnings": ["InAs's bare levels, and so the dipole, are those of its partly filled plane, and may be far from a real surface's. So may the line-up, where the crystals hardly bond.", "r²SCAN all but closes InAs's gap, so its edges are less sure.", "In the slab of AgLaOS, the elements' potentials have shifted from the bulk's by amounts that differ by 0.65 eV, and their mean places its edges.", "AgLaOS's bare levels, and so the dipole, are those of its partly filled plane, and may be far from a real surface's. So may the line-up, where the crystals hardly bond.", "The joined cell has rearranged, moving an atom of Ag in AgLaOS by 2.6 Å, and another search could end elsewhere.", "Alone, the slab of InAs has rearranged, moving an atom of In by 1.2 Å. Its bare levels are that slab's, and the work is measured against it.", "Alone, the slab of AgLaOS has rearranged, moving an atom of S by 3.0 Å. Its bare levels are that slab's, and the work is measured against it."]}, "run_times": ["structure search with the learned potential PET-MAD and D3 (144 atoms): 419 s on 16 vCPUs (AMD EPYC).", "r²SCAN+rVV10 potentials and edges of a bulk crystal in our DFT code, 2 runs (2 to 8 atoms): 4 to 13 s each on 16 vCPUs (AMD EPYC, Intel Xeon).", "HSE06 band edges of a bulk crystal in our DFT code, 2 runs (2 to 8 atoms): 6 to 17 s each on 16 vCPUs (AMD EPYC, Intel Xeon).", "r²SCAN+rVV10 relaxation of a slab in our DFT code, 5 runs (64 to 144 atoms): 121 to 901 s each on 16 vCPUs (Intel Xeon).", "r²SCAN+rVV10 single point of a slab in our DFT code, 5 runs (64 to 144 atoms): 79 to 746 s each on 16 vCPUs (AMD EPYC, Intel Xeon)."]}